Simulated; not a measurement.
{"property": "how strain changes a point defect's energies", "host": "4H-SiC", "formula": "SiC", "defect": "Ti on a site of Si paired with an interstitial N", "symbol": "Ti_Si–N_i", "method": "Plane-wave PAW DFT, in a supercell of 400 sites with one k-point at Γ, Gaussian smearing of 0.01 eV and no symmetry, at 0 K and without vibrations, dispersion or spin–orbit coupling. Each charge starts from its own lowest site, structure and spin, which a search of many sites, rebonded shapes and random moves had found in r²SCAN and HSE06, without strain and with an older build. HSE06 relaxed the atoms to 0.005 eV/Å without strain, and to 0.01 at each strain of the series. DD-r²SCAN and r²SCAN each moved the atoms again, without strain. Each method has its own lattice and elastic constants, and its cutoff's middle is 510 eV in HSE06, 570 eV in DD-r²SCAN and 570 eV in r²SCAN. DD-r²SCAN is a dielectric-dependent global hybrid on r²SCAN, whose 15.1% of exact exchange is the inverse of r²SCAN's optical permittivity. G₀W₀ gives only the slope of the host's gap, on r²SCAN's orbitals and lattice and among 6×6×2 k-points. Each relaxed cell was searched for lower electronic states, with an open shell's net spin held. A strained one starts from the unstrained structure and magnetic order, so another form may come lower under strain. Dipoles come from the stress less the perfect supercell's, averaged over the defect's own symmetry. Charged formation energies have Kumagai and Oba's correction, with r²SCAN's static permittivity and its slope in the strain. Their dipoles take the band edge's own slope, in place of the program's estimated offset.", "known_error": "Against measurements, and as a share of their mean size, HSE06 missed the volumes of 12 dopants in Si, Ge, GaAs and diamond by 20% on average, the pressure shifts of 16 levels in Si, Ge, GaAs and InP by 19%, and the traceless dipoles of 6 defects in Si and diamond by 26%, with every clear sign right. Most of those levels' shifts are largely the band's own. No other host was checked, and so no oxide or nitride.", "definitions": "Strain and stress are positive in tension. The conventional cell's a lies along x and its b in the plane of x and y, and tensors are listed as xx, yy, zz, yz, xz and xy. The elastic dipole is minus the formation energy's slope in the strain, with the atoms' chemical potentials fixed. The relaxation volume is that energy's slope in the pressure, where 1 Å³ is 6.24 meV/GPa. It's the crystal's change of volume at a fixed number of sites. An atom's listed neighbours are only its nearest, and may leave out bonds that are over about a tenth longer. A charged defect's values depend on where its electrons go, and have the Fermi level tied to the valence band's top unless they name the conduction band. Where a strain splits either edge, dipoles and slopes take its mean, while the series takes the highest valence state and the lowest conduction one. Under biaxial strain the crystal is a film on the named plane with a free face, and under uniaxial stress a bar along the named direction with free sides, both by linear elasticity. Slopes are for the printed orientation under each equivalent plane or direction. The series takes at each sign the one that lowers the energy most, as if the defect could turn. Each charge is oriented and turned by itself, so the difference of two charges' printed slopes needn't be a level's. The values hold only for the printed form and its copies under the host's symmetry. Any form on an unlike site or along an unlike bond (basal instead of along c, or the reverse) wasn't strained, though it can lie close in energy and have slopes of the other sign.", "notes": ["At the charge +1: Another spin lay close in the search, so the spin is uncertain.", "By the search it can also take the charge +2, at which it wasn't strained."], "host_crystal": {"space_group": "P6_3mc", "a_b_c_Å": {"HSE06": [3.073, 3.073, 10.056], "DD-r²SCAN": [3.069, 3.069, 10.048], "r²SCAN": [3.078, 3.078, 10.077]}, "volume_per_atom_Å3": {"HSE06": 10.28, "DD-r²SCAN": 10.25, "r²SCAN": 10.33}, "bulk_modulus_GPa": {"HSE06": 232, "DD-r²SCAN": 235, "r²SCAN": 227}, "elastic_constants_in_HSE06_GPa": {"C11": 528, "C12": 115, "C13": 57, "C33": 577, "C44": 171, "C66": 207}, "band_gap_eV": {"HSE06": 3.15, "DD-r²SCAN": 3.51, "r²SCAN": 2.61}, "gap_under_pressure_meV_per_GPa": {"HSE06": 2.3, "DD-r²SCAN": 3.0, "r²SCAN": 2.3, "G₀W₀": 4.4}, "dipole_to_add_per_unit_charge_for_the_conduction_band_in_HSE06_eV": [-2.6, -2.6, 6.8, 0.0, 0.0, 0.0]}, "states": [{"charge": 1, "net_spin_μB": 0, "structure_in_HSE06": {"point_group_within_0.1_Å": "m", "in_words": "One N has 1 C at 1.31 Å, 2 Si at 1.86 Å and 1 Ti at 2.06 Å, and lies 0.52 Å from a site of C, which in the perfect crystal has 4 neighbours at a mean 1.88 Å. One Ti has 4 C at 1.98 to 2.02 Å and 1 N at 2.06 Å, and lies 0.15 Å from a site of Si, which in the perfect crystal has 4 neighbours at a mean 1.89 Å. One C has 1 N at 1.31 Å, 1 Si at 1.75 Å and 1 Ti at 1.98 Å, and lies 0.80 Å from a site of C, which in the perfect crystal has 4 neighbours at a mean 1.88 Å. The host's other largest moves are Si by 0.47 Å.", "nearest_atoms_Å": ["Ti 1.01 -0.58 0.51", "C -0.25 0.14 -0.84", "N -0.77 0.44 0.33", "Si -0.64 0.37 -2.53", "Si -0.68 2.28 0.59", "Si -2.31 -0.55 0.59", "C 0.90 -2.43 -0.22", "C 2.55 0.44 -0.22", "C 0.90 -0.52 2.53"]}, "Bader_charges_and_volumes_in_HSE06": "N -1.94 e and 11.6 Å³; Ti +1.85 e and 8.1 Å³; C -0.31 e and 9.4 Å³; the perfect host's C -2.87 e and 16.3 Å³; the perfect host's Si +2.87 e and 4.3 Å³", "elastic_dipole_eV": {"HSE06": [15.3, 14.1, 29.9, 0.5, -0.8, -1.0], "DD-r²SCAN": [15.4, 14.2, 30.7, 0.5, -0.9, -1.0], "r²SCAN": [15.1, 14.1, 30.1, 0.6, -1.0, -0.9]}, "relaxation_volume_Å3": {"HSE06": 13.7, "DD-r²SCAN": 13.7, "r²SCAN": 14.0}, "relaxation_volume_with_the_Fermi_level_at_the_conduction_band_Å3": {"HSE06": 14.0, "DD-r²SCAN": 14.2, "r²SCAN": 14.4}, "slopes_of_the_formation_energy": {"meV_per_%_of_biaxial_strain": {"(0 0 1)": {"HSE06": -234, "DD-r²SCAN": -240, "r²SCAN": -239}}, "meV_per_%_of_strain_under_uniaxial_stress": {"[1 0 0], [0 1 0]": {"HSE06": -100, "DD-r²SCAN": -103, "r²SCAN": -102}, "[1 1 0]": {"HSE06": -79, "DD-r²SCAN": -82, "r²SCAN": -83}}}}, {"charge": 0, "net_spin_μB": 1, "structure_in_HSE06": {"point_group_within_0.04_Å": "m", "in_words": "One Ti has 1 N at 1.93 Å and 4 C at 2.01 to 2.04 Å, and lies 0.18 Å from a site of Si, which in the perfect crystal has 4 neighbours at a mean 1.88 Å. One N lies between the sites, with 1 C at 1.33 Å, 1 Si at 1.67 Å and 1 Ti at 1.93 Å. One C has 1 N at 1.33 Å, 2 Si at 1.85 Å and 1 Ti at 2.04 Å, and lies 0.50 Å from a site of C, which in the perfect crystal has 4 neighbours at a mean 1.88 Å. The host's other largest moves are Si by 0.38 Å. The largest moments, in μB, are 0.43 on N and 0.15 on C.", "nearest_atoms_Å": ["Ti -0.09 -0.05 -1.24", "C -0.52 -0.30 0.74", "N 0.61 0.35 0.50", "Si 1.76 1.02 1.52", "Si -1.80 0.82 1.48", "Si -0.19 -1.97 1.48", "C -0.10 1.90 -1.74", "C 1.59 -1.03 -1.74", "C -1.80 -1.04 -1.76"]}, "Bader_charges_and_volumes_in_HSE06": "Ti +1.86 e and 8.0 Å³; N -1.57 e and 10.5 Å³; C -1.12 e and 11.3 Å³", "elastic_dipole_eV": {"HSE06": [32.1, 22.8, 9.3, 1.2, 2.1, 8.0], "DD-r²SCAN": [33.0, 23.4, 9.2, 1.3, 2.3, 8.3], "r²SCAN": [32.4, 22.9, 8.8, 1.2, 2.1, 8.2]}, "relaxation_volume_Å3": {"HSE06": 14.7, "DD-r²SCAN": 14.8, "r²SCAN": 15.0}, "slopes_of_the_formation_energy": {"meV_per_%_of_biaxial_strain": {"(0 0 1)": {"HSE06": -530, "DD-r²SCAN": -547, "r²SCAN": -537}}, "meV_per_%_of_strain_under_uniaxial_stress": {"[1 0 0], [1 1 0]": {"HSE06": -266, "DD-r²SCAN": -276, "r²SCAN": -272}, "[0 1 0]": {"HSE06": -97, "DD-r²SCAN": -103, "r²SCAN": -101}}}}, {"charge": -1, "net_spin_μB": 0, "structure_in_HSE06": {"point_group_within_0.1_Å": "m", "in_words": "One N lies between the sites, with 1 C at 1.38 Å, 1 Si at 1.62 Å and 1 Ti at 1.82 Å. One Ti has 1 N at 1.82 Å and 4 C at 2.02 to 2.09 Å, and lies on a site of Si, which in the perfect crystal has 4 neighbours at a mean 1.88 Å. One C has 1 N at 1.38 Å, 2 Si at 1.79 Å and 1 Ti at 2.04 Å, and lies 0.53 Å from a site of C, which in the perfect crystal has 4 neighbours at a mean 1.88 Å. The host's other largest moves are Si by 0.37 Å.", "nearest_atoms_Å": ["C -0.80 -0.46 0.35", "N -0.17 -0.10 -0.81", "Ti 0.97 0.56 0.45", "Si -0.54 -0.31 -2.38", "Si -2.25 0.54 0.64", "Si -0.66 -2.22 0.64", "C 0.95 2.48 -0.19", "C 2.62 -0.41 -0.19", "C 0.92 0.53 2.54"]}, "Bader_charges_and_volumes_in_HSE06": "N -1.75 e and 10.9 Å³; Ti +1.87 e and 8.0 Å³; C -1.40 e and 11.6 Å³", "elastic_dipole_eV": {"HSE06": [18.2, 13.8, 39.8, -3.0, -5.3, 3.8], "DD-r²SCAN": [18.6, 14.1, 41.0, -3.2, -5.5, 3.9], "r²SCAN": [18.0, 13.6, 39.9, -3.1, -5.4, 3.8]}, "relaxation_volume_Å3": {"HSE06": 16.6, "DD-r²SCAN": 16.8, "r²SCAN": 16.9}, "relaxation_volume_with_the_Fermi_level_at_the_conduction_band_Å3": {"HSE06": 16.2, "DD-r²SCAN": 16.3, "r²SCAN": 16.5}, "slopes_of_the_formation_energy": {"meV_per_%_of_biaxial_strain": {"(0 0 1)": {"HSE06": -241, "DD-r²SCAN": -252, "r²SCAN": -246}}, "meV_per_%_of_strain_under_uniaxial_stress": {"[1 0 0], [1 1 0]": {"HSE06": -122, "DD-r²SCAN": -127, "r²SCAN": -125}, "[0 1 0]": {"HSE06": -42, "DD-r²SCAN": -47, "r²SCAN": -46}}}}], "levels": [{"transition": "(+1/0)", "notes": ["These charges' lowest forms are different centres, on unlike sites. So this level and its shifts hold only if the defect can move from one to the other."], "above_the_valence_band_eV": {"HSE06": 0.56, "DD-r²SCAN": 0.6, "r²SCAN": 0.12}, "growth_of_its_distance_from_the_valence_band_meV_per_GPa": {"HSE06": 6, "DD-r²SCAN": 7, "r²SCAN": 6}, "growth_of_its_distance_from_the_conduction_band_meV_per_GPa": {"HSE06": -4, "DD-r²SCAN": -4, "r²SCAN": -4}}, {"transition": "(0/-1)", "above_the_valence_band_eV": {"HSE06": 1.43, "DD-r²SCAN": 1.61, "r²SCAN": 1.1}, "growth_of_its_distance_from_the_valence_band_meV_per_GPa": {"HSE06": 12, "DD-r²SCAN": 12, "r²SCAN": 12}, "growth_of_its_distance_from_the_conduction_band_meV_per_GPa": {"HSE06": -10, "DD-r²SCAN": -9, "r²SCAN": -10}}], "agreement_of_the_methods": "Each of the defect's volumes and slopes has 3 methods. Of the 18 that aren't close to zero, they agree on every sign, and their range is a median 4% of the largest size. They agree on the order of the charges' volumes.", "series_in_HSE06": {"hydrostatic_pressure": {"volume_change_%": [-1.5, 0.0, 1.5], "pressure_GPa": [3.6, 0.0, -3.38], "band_gap_eV": [3.153, 3.146, 3.138], "charge_+1": {"change_in_formation_energy_meV": [301, 0, -292], "the_same_at_the_conduction_band_meV": [308, 0, -300], "mean_distance_from_N_to_its_1_nearest_C_Å": [1.309, 1.309, 1.31], "mean_distance_from_Ti_to_its_4_nearest_C_Å": [1.987, 1.995, 2.004]}, "charge_0": {"change_in_formation_energy_meV": [324, 0, -315], "mean_distance_from_Ti_to_its_1_nearest_N_Å": [1.921, 1.926, 1.931], "mean_distance_from_N_to_its_1_nearest_C_Å": [1.333, 1.335, 1.336]}, "charge_-1": {"change_in_formation_energy_meV": [365, 0, -356], "mean_distance_from_N_to_its_1_nearest_C_Å": [1.373, 1.375, 1.378], "mean_distance_from_Ti_to_its_1_nearest_N_Å": [1.813, 1.817, 1.821]}, "(+1/0)_between_different_centres_above_the_valence_band_eV": [0.582, 0.559, 0.536], "(0/-1)_above_the_valence_band_eV": [1.469, 1.428, 1.387]}, "biaxial_strain_on_(0 0 1)": {"strain_%": [-2.0, -1.0, 0.0, 1.0, 2.0], "stress_GPa": [-13.7, -6.58, 0.0, 6.06, 11.62], "volume_change_per_unit_strain": 1.8, "band_gap_eV": [2.986, 3.073, 3.146, 3.145, 3.042], "rise_of_the_valence_top_beyond_its_mean_slope_meV": [13, 3, 0, 64, 161], "charge_+1": {"change_in_formation_energy_meV": [466, 234, 0, -175, -322], "the_same_at_the_conduction_band_meV": [306, 161, 0, -176, -427], "mean_distance_from_N_to_its_1_nearest_C_Å": [1.31, 1.31, 1.309, 1.309, 1.308], "mean_distance_from_Ti_to_its_4_nearest_C_Å": [1.979, 1.987, 1.995, 2.003, 2.012]}, "charge_0": {"change_in_formation_energy_meV": [1074, 534, 0, -525, -1040], "mean_distance_from_Ti_to_its_1_nearest_N_Å": [1.914, 1.92, 1.926, 1.931, 1.935], "mean_distance_from_N_to_its_1_nearest_C_Å": [1.329, 1.332, 1.335, 1.338, 1.34]}, "charge_-1": {"change_in_formation_energy_meV": [463, 237, 0, -305, -644], "mean_distance_from_N_to_its_1_nearest_C_Å": [1.374, 1.374, 1.375, 1.375, 1.376], "mean_distance_from_Ti_to_its_1_nearest_N_Å": [1.828, 1.822, 1.817, 1.814, 1.812]}, "(+1/0)_between_different_centres_above_the_valence_band_eV": [1.167, 0.858, 0.559, 0.209, -0.159], "notes": ["At +2%, (+1/0) lies in the valence band, so the charge +1 isn't stable in the gap there, though the supercell holds it.", "At -2%, the two levels of the charge 0 are in reverse order, so these forms give it no stable range there, though another of its centres might."], "(0/-1)_above_the_valence_band_eV": [0.816, 1.131, 1.428, 1.648, 1.823]}, "uniaxial_stress_along_[1 0 0]_unless_another_is_named": {"strain_%": [-1.0, 0.0, 1.0], "stress_GPa": [-5.12, 0.0, 4.87], "volume_change_per_unit_strain": 0.71, "band_gap_eV": [3.04, 3.146, 3.069], "rise_of_the_valence_top_beyond_its_mean_slope_meV": [55, 0, 50], "charge_+1": {"direction": ["[1 1 0]", null, "[1 0 0]"], "change_in_formation_energy_meV": [127, 0, -56], "the_same_at_the_conduction_band_meV": [21, 0, -133], "mean_distance_from_N_to_its_1_nearest_C_Å": [1.309, 1.309, 1.309], "mean_distance_from_Ti_to_its_4_nearest_C_Å": [1.991, 1.995, 1.998]}, "charge_0": {"direction": ["[0 1 0]", null, "[1 0 0]"], "change_in_formation_energy_meV": [92, 0, -269], "mean_distance_from_Ti_to_its_1_nearest_N_Å": [1.926, 1.926, 1.928], "mean_distance_from_N_to_its_1_nearest_C_Å": [1.333, 1.335, 1.336]}, "charge_-1": {"direction": ["[0 1 0]", null, "[1 0 0]"], "change_in_formation_energy_meV": [-17, 0, -175], "mean_distance_from_N_to_its_1_nearest_C_Å": [1.375, 1.375, 1.375], "mean_distance_from_Ti_to_its_1_nearest_N_Å": [1.819, 1.817, 1.816]}, "(+1/0)_between_different_centres_above_the_valence_band_eV": [0.524, 0.559, 0.346], "(0/-1)_above_the_valence_band_eV": [1.318, 1.428, 1.521]}}, "run_times": ["HSE06 relaxation and search for lower states of the perfect supercell, in the DFT code (400 atoms): 40 s on one H200.", "HSE06 relaxation and search for lower states, in the DFT code, 3 runs (401 atoms): 51 to 54 s each on one H100.", "HSE06 relaxations and searches for lower states under strain of the perfect supercell, in the DFT code, 3 runs (400 atoms): 72 to 78 s each on one H200.", "HSE06 relaxations and searches for lower states under strain of the perfect supercell, in the DFT code, 2 runs (400 atoms): 73 to 140 s each on one H100.", "HSE06 relaxations and searches for lower states under strain, in the DFT code, 3 runs (401 atoms): 305 to 390 s each on one H100.", "DD-r²SCAN relaxation and search for lower states of the perfect supercell, in the DFT code (400 atoms): 55 s on one H200.", "DD-r²SCAN relaxation and search for lower states, in the DFT code, 3 runs (401 atoms): 64 to 73 s each on one H100.", "r²SCAN relaxation and search for lower states of the perfect supercell, in the DFT code (400 atoms): 135 s on 16 vCPUs (AMD EPYC).", "r²SCAN relaxation and search for lower states, in the DFT code, 3 runs (401 atoms): 391 to 536 s each on 16 vCPUs (AMD EPYC 9755, Intel Xeon 6975P-C)."]}